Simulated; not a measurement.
{"formula": "FrCeSe2", "space_group": "R-3m", "property": "band gap", "method": {"name": "HSE06, without phonons or spin–orbit coupling", "program": "dft", "known_error": "We have no test on such magnets, and in our tests on 44 magnetic insulators of 3d metals HSE06 missed the measured gap by 0.7 eV on average."}, "notes": ["Whether the gap is direct is judged in the zone of the magnetic cell, which is twice as large as the crystal's primitive cell and folds its bands.", "Spin–orbit coupling, which is left out, splits a partly filled f shell, and may change this gap markedly.", "The remaining notes are on the crystal's structure and ground state.", "Nearly all the compounds of Fr from which the hull is built are copies of like elements' compounds, so a missing competing phase is likelier than usual.", "r²SCAN leaves the 4f electron of trivalent Ce at the Fermi level, which can make an insulator a metal. A partly filled 4f shell has several states in r²SCAN, and a calculation can end in one that is up to 0.1 eV per atom above the lowest.", "r²SCAN+rVV10 can choose the wrong magnetic order, or give one to a crystal that really has none."], "caution": "The crystal's structure or ground state is in some doubt; see the notes after the results.", "structure": {"cell": {"a": 4.417, "c": 25.431}, "sites": [["Fr", "3a", 0, 0, 0], ["Ce", "3b", 0, 0, 0.5], ["Se", "6c", 0, 0, 0.229]], "relaxed_in": "r²SCAN+rVV10", "starting_structure": "a guess, made by putting other elements into another crystal's structure, with its cell estimated from like compounds, by learned potentials and a fit to DFT's volumes"}, "values": {"band_gap_eV": 2.9, "gap_type": "indirect", "least_direct_gap_eV": 2.99, "band_gap_with_spin_orbit_eV": null}, "ground_state": {"method": "r²SCAN+rVV10", "program": "dft", "energy_above_hull_meV_per_atom": 0, "band_gap_eV": 0.93, "band_gap_with_spin_orbit_eV": 0.89, "magnetic_order": "antiferromagnetic", "kind_of_order_is_decided_in_this_method": false}, "notes_on_the_results": {"notes": ["HSE06 with spin–orbit coupling isn't set up here for magnets. The change that the coupling makes in r²SCAN+rVV10 would leave a gap of 2.86 eV, but what it does to this partly filled shell there needn't hold in HSE06.", "The remaining notes are on the crystal's structure and ground state.", "The magnetic order is undecided, since the lowest states are too close to rank with confidence.", "The gap depends on the order: in r²SCAN+rVV10 and on the same k-points, another state, with a net moment of 1.0 μB per formula unit, has a gap that is 0.07 eV narrower."]}, "run_times": {"this_property": ["HSE06 single point with band energies (8 atoms, 30 k-points, bands at 6 k-points, spin-polarised): 5.2 min on 32 vCPUs (AMD EPYC)."]}}